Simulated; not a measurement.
{"material": "Fm-3m HfN(100) on F-43m CdTe(110)", "family": "metals on semiconductors and insulators", "design": {"substrate": "CdTe", "film": "HfN", "fit": 1}, "method": "One abrupt interface between two stoichiometric slabs in vacuum, at 0 K, with the film strained to the substrate. Indices are on the axes of each space group's standard setting. Each crystal was relaxed beforehand in r²SCAN+rVV10 in VASP. The learned potential PET-MAD ranked its faces and endings, and with D3 chose the arrangement, and but for magnetic metals and some other magnets set the film's thinning and inner displacements and each slab's far face, which DFT holds as they are. r²SCAN+rVV10 in our DFT code (PAW, 480 eV, dipole correction) relaxed up to 6 Å on each side of the interface, and the same atoms of each slab alone, for up to three pairs of endings. The values are those of the pair with the highest work of separation less the cost of its two cuts, which is the potential's less what the bare slabs gain in DFT. Band edges are those of the unstrained bulk crystals in HSE06, plus any spin–orbit shift from r²SCAN in VASP, lined up by the atoms' potentials in each slab's middle, and followed to the interface along any field there.", "check_against_measurements": {"summary": "The barriers were compared with published measurements on 249 pairs, whatever face was measured and with a pair's two barriers related by its measured gap, and were 0.45 eV off for electrons and 0.53 for holes (root mean square), with the largest misses on wide gaps. Their differences between two substrates under one metal beat predicting none, though for electrons only narrowly without the gaps of over 5 eV, but those between two metals on one substrate didn't: they were 0.44 eV off against 0.38, though 70% of those measured at 0.2 eV or more had the right sign. The works were compared with those of 62 pairs, mostly from liquid drops on ceramics or glass and then raised by 28% (the median by which the solid metals' calculated surface energies exceed their liquids' measured surface tensions), and were 0.76 J/m² too high on average, most of all on nitrides, SiC and diamond, and their differences were worse than predicting none (1.04 against 0.54 J/m²). The dipole is unchecked. Where two metals' barriers were calculated to differ by 0.65 eV or more, the measured difference was typically a third of that, so a ranking of metals is the calculation's, and may not hold in real contacts. The 25 electron barriers that were calculated at 0.6 eV or less, with 1.5 eV or more for holes, were 0.5 eV too low on average. About a fifth of the library was added after this comparison: most of its magnets, ordered alloys and semimetals, every crystal of over 24 atoms, and those with Pr, Nd or a noble gas. Eleven electron barriers with those metals, seven of them Cr's, were then 0.77 eV off, or 0.43 without Cr on BN, which was 2.2 eV too low. Three more were stopped unfinished.", "properties": {"electron barrier": {"bar": "missed, with an error in a change of substrate of 0.63 eV, against a bar of 0.40 and 1.31 for predicting no change", "least_change_taken_as_resolved": "0.65 eV"}, "hole barrier": {"bar": "missed, with an error in a change of substrate of 0.80 eV, against a bar of 0.40 and 1.71 for predicting no change", "least_change_taken_as_resolved": "0.8 eV"}}, "failed": {"a barrier's change between two metals on one substrate": "an error of 0.44 eV, against a bar of 0.40 and 0.38 for predicting no change", "work of separation": "an error in a change of 1.04 J/m², against a bar of 0.45 and 0.54 for predicting no change"}}, "known_limit": "Against measurements of liquid metals on crystals with a gap, this method's works of separation did worse than predicting no change. They are those of ideal, clean faces, and can be many times the measured ones, above all on diamond, SiC and nitrides. Our DFT code often warns that a k-mesh, which is shifted off Γ, lacks the crystal's symmetry. For 107 bulk crystals with that warning, the HSE06 gaps were within 0.1 eV of VASP's. Its effect on the slabs is untested.", "warnings": ["Nothing tests how far the two crystals would react in time, or whether this interface could be grown. Other faces, endings or oxygen contents can give very different values."], "substrate": {"formula": "CdTe", "space_group": "F-43m", "lattice_lengths_A": [6.527, 6.527, 6.527], "face": "(110)", "cells_in_the_ending": 1, "outer_planes_before_relaxing": "CdTe, CdTe at 2.3 Å", "on_the_relaxed_bare_face": "each element's outermost atom lies at a depth of 0.0 Å for Te and 0.8 Å for Cd", "hse06_gap_eV": 1.29, "r2scan_rvv10_gap_without_spin_orbit_coupling_eV": 1.17, "spin_orbit_coupling_included": true, "bare_ionisation_energy_eV": 5.45, "bare_electron_affinity_eV": 4.16}, "film": {"formula": "HfN", "space_group": "Fm-3m", "lattice_lengths_A": [4.514, 4.514, 4.514], "face": "(100)", "cells_in_the_ending": 1, "outer_planes_before_relaxing": "HfN, HfN at 2.3 Å", "on_the_relaxed_bare_face": "each element's outermost atom lies at a depth of 0.0 Å for N and 0.2 Å for Hf", "note": "The lattice lengths are the unstrained crystal's, and the bare levels the strained film's.", "bare_work_function_eV": 2.18}, "fit": "6 cells of HfN(100) on 2 of CdTe(110), with [011] along [001], in 60.2 Å² and 112 atoms; the film is strained by +2.2% and −3.6% in the plane and +0.4% along its normal", "values": {"electron_barrier_eV": 0.71, "hole_barrier_eV": 0.59, "work_of_separation_J_per_m2": 1.12, "shortest_distance_across_A": 2.89, "interface_dipole_eV": -2.68}, "standard_errors": {}, "definitions": {"electron_barrier_eV": "The substrate's conduction edge less the Fermi level.", "hole_barrier_eV": "The Fermi level less the substrate's valence edge.", "work_of_separation_J_per_m2": "The energy to part the interface into two relaxed slabs, with the film still strained.", "shortest_distance_across_A": "The shortest distance between an atom of the substrate and one of the film.", "interface_dipole_eV": "How far joining raises the film's levels against the substrate's, from where a common vacuum level puts them."}, "search": ["the learned potential PET-MAD, with D3's dispersion, relaxed 32 placings, and has a work of separation of 0.88 J/m² for this one", "CdTe ends, before relaxing and in one cell of its face, in CdTe, CdTe at 2.3 Å", "HfN ends, before relaxing and in one cell of its face, in HfN, HfN at 2.3 Å"], "other_endings": [], "bonding": "shortest distance across 2.89 Å (Hf–Te, the film's atom first); contacts within 1.17 times their covalent radii and 0.7 Å of both atoms' shortest: Hf–Te 5.0 per nm² at 2.89–3.11 Å, Hf–Cd 6.6 per nm² at 3.04–3.19 Å", "structure": {"cell_A": [[0.0, 6.527, 0.0], [-9.23, 0.0, 0.0], [0.0, 0.0, 50.4]], "symbols": "Cd Te Cd Te Cd Te Cd Te Cd Te Cd Te Cd Te Cd Te Cd Te Cd Te Cd Te Cd Te Cd Te Cd Te Cd Te Cd Te Cd Te Cd Te Cd Te Cd Te Hf N Hf N Hf N Hf N Hf N Hf N Hf N Hf N Hf N Hf N Hf N Hf N Hf N Hf N Hf N Hf N Hf N Hf N Hf N Hf N Hf N Hf N Hf N Hf N Hf N Hf N Hf N Hf N Hf N Hf N Hf N Hf N Hf N Hf N Hf N Hf N", "substrate_atoms": 40, "positions_from_the_learned_potential_A": [[-2.31, 3.73, 8.37], [-4.62, 5.04, 7.57], [-4.62, 6.46, 9.99], [-2.31, 1.58, 10.11], [-2.31, 3.26, 12.38], [-4.62, 4.9, 12.38], [-4.62, 6.53, 14.68], [-2.31, 1.63, 14.68], [-2.31, 3.26, 16.99], [-4.62, 4.9, 16.99], [-4.62, 0.0, 19.3], [-2.31, 1.63, 19.3], [-2.31, 3.26, 21.61], [-4.62, 4.9, 21.61], [-4.62, 0.0, 23.91], [-2.31, 1.63, 23.91], [-2.32, 3.33, 26.14], [-4.68, 4.84, 26.15], [-4.1, 5.86, 28.69], [-2.31, 1.72, 28.48], [-6.93, 3.73, 8.37], [-0.0, 5.04, 7.57], [-0.0, 6.46, 9.99], [-6.93, 1.58, 10.11], [-6.92, 3.26, 12.38], [0.0, 4.9, 12.38], [-9.23, 6.53, 14.68], [-6.92, 1.63, 14.68], [-6.92, 3.26, 16.99], [-9.23, 4.9, 16.99], [0.0, 0.0, 19.3], [-6.92, 1.63, 19.3], [-6.92, 3.26, 21.61], [0.0, 4.9, 21.61], [0.0, 0.0, 23.91], [-6.92, 1.63, 23.91], [-6.93, 3.11, 26.37], [-9.18, 4.84, 26.15], [-0.56, 5.84, 28.68], [-6.94, 1.58, 28.75], [-3.9, 3.72, 42.63], [-5.44, 2.09, 42.83], [-5.44, 2.09, 40.47], [-3.9, 3.72, 40.49], [-3.9, 3.72, 38.21], [-5.44, 2.09, 38.21], [-5.44, 2.09, 35.94], [-3.9, 3.72, 35.98], [-3.89, 3.72, 33.71], [-5.45, 2.09, 33.6], [-5.45, 2.08, 31.36], [-3.9, 3.68, 31.47], [-0.82, 3.72, 42.63], [-2.36, 2.09, 42.83], [-2.36, 2.09, 40.47], [-0.82, 3.72, 40.49], [-0.83, 3.72, 38.21], [-2.36, 2.09, 38.21], [-2.36, 2.09, 35.95], [-0.82, 3.72, 35.98], [-0.83, 3.72, 33.71], [-2.36, 2.09, 33.63], [-2.36, 2.1, 31.34], [-0.82, 3.68, 31.48], [-6.97, 3.72, 42.63], [-8.51, 2.09, 42.83], [-8.52, 2.09, 40.47], [-6.98, 3.72, 40.49], [-6.98, 3.72, 38.21], [-8.52, 2.09, 38.21], [-8.52, 2.09, 35.94], [-6.98, 3.72, 35.98], [-6.98, 3.72, 33.72], [-8.51, 2.09, 33.6], [-8.5, 2.08, 31.35], [-6.98, 3.77, 31.47], [-3.9, 0.46, 42.63], [-5.44, 5.35, 42.83], [-5.44, 5.35, 40.47], [-3.9, 0.46, 40.49], [-3.9, 0.46, 38.21], [-5.44, 5.36, 38.21], [-5.44, 5.35, 35.95], [-3.9, 0.46, 35.99], [-3.9, 0.46, 33.72], [-5.43, 5.35, 33.62], [-5.42, 5.35, 31.42], [-3.9, 0.51, 31.53], [-0.82, 0.46, 42.63], [-2.36, 5.35, 42.83], [-2.36, 5.35, 40.47], [-0.82, 0.46, 40.49], [-0.83, 0.46, 38.21], [-2.36, 5.36, 38.21], [-2.36, 5.35, 35.94], [-0.83, 0.46, 35.99], [-0.83, 0.46, 33.72], [-2.36, 5.35, 33.58], [-2.36, 5.36, 31.31], [-0.82, 0.5, 31.53], [-6.97, 0.46, 42.63], [-8.51, 5.35, 42.83], [-8.52, 5.35, 40.47], [-6.98, 0.46, 40.49], [-6.98, 0.46, 38.21], [-8.52, 5.36, 38.21], [-8.52, 5.35, 35.95], [-6.98, 0.46, 36.0], [-6.98, 0.45, 33.74], [-8.53, 5.35, 33.63], [-8.53, 5.34, 31.43], [-6.98, 0.39, 31.56]], "relaxed_positions_A": [[-2.31, 3.73, 8.37], [-4.62, 5.04, 7.57], [-4.62, 6.46, 9.99], [-2.31, 1.58, 10.11], [-2.31, 3.26, 12.38], [-4.62, 4.9, 12.38], [-4.62, 6.53, 14.68], [-2.31, 1.63, 14.68], [-2.31, 3.26, 16.99], [-4.62, 4.9, 16.99], [-4.62, 0.0, 19.3], [-2.31, 1.63, 19.3], [-2.31, 3.26, 21.61], [-4.62, 4.9, 21.61], [-4.62, 0.0, 23.91], [-2.31, 1.63, 23.91], [-2.32, 3.33, 26.14], [-4.69, 4.82, 26.14], [-4.15, 5.83, 28.69], [-2.33, 1.71, 28.52], [-6.93, 3.73, 8.37], [-0.0, 5.04, 7.57], [-0.0, 6.46, 9.99], [-6.93, 1.58, 10.11], [-6.92, 3.26, 12.38], [0.0, 4.9, 12.38], [-9.23, 6.53, 14.68], [-6.92, 1.63, 14.68], [-6.92, 3.26, 16.99], [-9.23, 4.9, 16.99], [0.0, 0.0, 19.3], [-6.92, 1.63, 19.3], [-6.92, 3.26, 21.61], [0.0, 4.9, 21.61], [0.0, 0.0, 23.91], [-6.92, 1.63, 23.91], [-6.93, 3.07, 26.39], [-9.17, 4.82, 26.14], [-0.54, 5.83, 28.69], [-6.95, 1.51, 28.74], [-3.89, 3.73, 42.66], [-5.43, 2.09, 42.86], [-5.43, 2.09, 40.5], [-3.89, 3.73, 40.52], [-3.9, 3.73, 38.24], [-5.44, 2.1, 38.24], [-5.44, 2.1, 35.94], [-3.9, 3.73, 36.03], [-3.89, 3.72, 33.74], [-5.44, 2.1, 33.6], [-5.45, 2.09, 31.38], [-3.9, 3.69, 31.51], [-0.82, 3.73, 42.66], [-2.35, 2.09, 42.86], [-2.36, 2.09, 40.5], [-0.82, 3.73, 40.52], [-0.82, 3.73, 38.24], [-2.36, 2.1, 38.24], [-2.36, 2.1, 35.95], [-0.82, 3.73, 36.03], [-0.83, 3.72, 33.74], [-2.36, 2.1, 33.65], [-2.36, 2.1, 31.38], [-0.82, 3.69, 31.51], [-6.97, 3.73, 42.66], [-8.51, 2.09, 42.86], [-8.51, 2.09, 40.5], [-6.97, 3.73, 40.52], [-6.97, 3.73, 38.24], [-8.51, 2.1, 38.24], [-8.51, 2.1, 35.94], [-6.97, 3.72, 36.03], [-6.97, 3.74, 33.75], [-8.51, 2.1, 33.6], [-8.5, 2.09, 31.38], [-6.97, 3.77, 31.48], [-3.89, 0.46, 42.66], [-5.43, 5.36, 42.86], [-5.43, 5.36, 40.5], [-3.89, 0.46, 40.52], [-3.9, 0.46, 38.24], [-5.44, 5.36, 38.24], [-5.43, 5.36, 35.94], [-3.9, 0.46, 36.03], [-3.89, 0.47, 33.74], [-5.43, 5.35, 33.62], [-5.41, 5.36, 31.43], [-3.9, 0.51, 31.55], [-0.82, 0.46, 42.66], [-2.35, 5.36, 42.86], [-2.36, 5.36, 40.5], [-0.82, 0.46, 40.52], [-0.82, 0.46, 38.24], [-2.36, 5.36, 38.24], [-2.36, 5.36, 35.95], [-0.82, 0.46, 36.03], [-0.83, 0.47, 33.74], [-2.36, 5.36, 33.58], [-2.36, 5.37, 31.26], [-0.82, 0.51, 31.55], [-6.97, 0.46, 42.66], [-8.51, 5.36, 42.86], [-8.51, 5.36, 40.5], [-6.97, 0.46, 40.52], [-6.97, 0.46, 38.24], [-8.51, 5.36, 38.24], [-8.52, 5.36, 35.94], [-6.97, 0.47, 36.04], [-6.97, 0.45, 33.76], [-8.52, 5.35, 33.62], [-8.53, 5.35, 31.43], [-6.97, 0.41, 31.58]], "largest_force_eV_per_A": 0.022}, "run_times": ["structure search with the learned potential PET-MAD and D3 (112 atoms): 96 s on 16 vCPUs (AMD EPYC).", "r²SCAN+rVV10 potentials and edges of a bulk crystal in our DFT code (2 atoms): 4 s on 16 vCPUs (AMD EPYC).", "HSE06 band edges of a bulk crystal in our DFT code (2 atoms): 9 s on 16 vCPUs (AMD EPYC).", "r²SCAN+rVV10 relaxation of a slab in our DFT code, 3 runs (40 to 112 atoms): 62 to 425 s each on 16 vCPUs (AMD EPYC, Intel Xeon).", "r²SCAN+rVV10 single point of a slab in our DFT code, 3 runs (40 to 112 atoms): 91 to 965 s each on 16 vCPUs (AMD EPYC, Intel Xeon)."]}